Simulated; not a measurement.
{"reaction": "Ru(CH3)F4 + Al(CH3)3 → Ru(CH3)2F3 + Al(CH3)2F", "what": "Exchange of ligands in the gas: F on Ru changes places with CH3 on the Al of Al(CH3)3.", "about": "One reaction of two uncharged molecules in the gas. The first is a precursor for atomic layer or chemical vapour deposition, a fragment of one or the product of its earlier exchanges, and the other a co-reactant, etchant, by-product or radical that it may meet. Such reactions run where doses overlap, and are only analogues of those on a surface. The reaction was listed by rule, so the same pair may react faster in another way, and its molecules may never have been made. Each is taken as a monomer, though some, such as BH3 and many of Al's, dimerise. Formulas show which atoms are joined, and no multiple bonds.", "method": {"program": "PySCF 2.15.1, in Gaussian basis sets with density fitting. Elements beyond Kr have scalar-relativistic core potentials, and lighter ones no relativity.", "search": "The learned potential OrbMol-v2 searched each molecule's shapes, conformers and spins. It sought the path from random guesses with the bonds half made, and by drawing the free molecules together, and followed each saddle down on both sides. Isomers of one complex are taken to interconvert freely.", "structures": "The lowest few forms of each molecule and the lowest path's saddles were relaxed in ωB97X-D3(BJ), in def2-TZVP with def2-SVP on C and H. So were that path's intermediates, and the reactants' complex and the deepest one where the potential binds them by over 34 kJ/mol, in one whole spin. That functional also gave the harmonic vibrations (by finite differences), the dipoles, the Mayer bond orders and the Hirshfeld charges, whose free atoms are spherical, spin-restricted Hartree–Fock ones.", "energies": "Single points on those structures in def2-TZVPD, with no counterpoise correction. ωB97M-V is the main method, and each molecule has the spin that is lowest in it. Open shells are unrestricted, and so is a singlet saddle, pair's complex or molecule with a partly filled d shell, where ωB97X-D3(BJ) finds that lower. Those states were tested for stability only in that functional, from which the others start. The d⁰ molecules of Cr, Ru and Os were tested too, unless a doubt says otherwise, but are taken as open shells only where all four functionals prefer that by 8 kJ/mol or more, since exact exchange favours it. Other singlet molecules are restricted and untested. r²SCAN has no exact exchange, and usually puts barriers too low. Spin–orbit coupling is left out, but for the levels of free O, OH and halogen atoms, which are from separate first-order PBE0 runs in our DFT code.", "CCSD(T)": "On restricted Hartree–Fock orbitals with a frozen core, in def2-TZVPP, plus MP2's change on going to def2-QZVPP. It isn't extrapolated to a complete basis. Transition metals' outer s and p shells, and the d shells of Ga to Br and In to I, are correlated in these valence bases with no counterpoise correction, which overbinds their saddles and complexes (by up to 26 kJ/mol, or 39%, in a few tests in MP2).", "thermal_terms": "Ideal gases at 1 bar, of rigid rotors with unscaled harmonic vibrations, each in one conformer. The entropy of modes under about 100 cm⁻¹ is damped by Grimme's formula. All the methods share these terms."}, "known_errors": ["Against measurements on small molecules, ωB97M-V missed three of our five marks. Its reaction enthalpies are off by 7 kJ/mol on average (8%) in 27 cases with no transition metal, which passed, and by 20 (24%) in 14 with one, which missed. Its 16 rates of abstraction are off threefold on average, which passed. Its 12 other rates are off twentyfold, and their changes between like cases by 106%, which missed. The worst are its only two of transition metals: Ti(NMe2)4 with NH3 is ten million times too slow, for no known reason, and Fe(CO)4 with H2, which changes spin, 20,000 times too fast. Its 20 activation energies are off by 7 kJ/mol (42%), which missed. In that order CCSD(T), which lacks that Ti case, is off by 6%, 16%, elevenfold, eightfold and 21%. Four more cases have no calculated rate. Nearly all the rates are of silanes and germanes, and none is of Mo, W, Ru, Rh or Ir, nor of an exchange between centres, a silylation, an addition to an oxo or a transfer of O.", "In 47 random cases with a rate, most of them small, a separate search from other random starts gave one over ten times higher in 1 (2%), by 300,000 times, and over ten times lower in 2.", "DFT refines only the potential's lowest saddle for a stage, unless that fails. "], "molecules": {"Ru(CH3)F4": {"spin": "quartet", "reacting_bonds": ["Ru–F 1.84 Å, order 0.87"], "charges_e": ["Ru +0.89"], "dipole_D": 2.57, "symmetry_number": 4}, "Al(CH3)3": {"spin": "singlet", "reacting_bonds": ["Al–C 1.96 Å, order 1.05"], "dipole_D": 0.01, "symmetry_number": 6}, "Ru(CH3)2F3": {"spin": "quartet", "other_spins_over_it_kJ_mol": {"doublet": {"ωB97M-V": 24.4, "PW6B95-D3(BJ)": 21.7, "PBE0-D3(BJ)": 33.6, "r²SCAN-D4": 46.2}}, "reacting_bonds": ["Ru–C 2.03 Å, order 1.06"], "charges_e": ["Ru +0.81"], "dipole_D": 4.27, "symmetry_number": 2}, "Al(CH3)2F": {"spin": "singlet", "reacting_bonds": ["Al–F 1.67 Å, order 1.06"], "charges_e": ["Al +0.65"], "dipole_D": 1.97, "symmetry_number": 2}}, "reaction_enthalpy_at_298_K_kJ_mol": {"ωB97M-V": -141.0, "PW6B95-D3(BJ)": -140.0, "PBE0-D3(BJ)": -136.5, "r²SCAN-D4": -128.6, "CCSD(T)": -149.3, "range": "20.7 kJ/mol, 15% of their mean size", "signs": "agree"}, "of_which_zero_point_kJ_mol": 2.4, "reaction_entropy_at_298_K_J_mol_K": 9.1, "ωB97M-V_reaction_free_energy_at_1_bar_kJ_mol": {"100 °C": -144.5, "200 °C": -145.5, "300 °C": -146.6, "400 °C": -147.7}, "paths": [{"whole_spin": "quartet", "tries": 176, "path": "The lowest found, which DFT didn't confirm whole, so it has no rate. A lower one may exist.", "stages": [{"no_saddle_in_DFT": "The potential has one between the reactants' complex and the products' complex. DFT converged no saddle from it.", "electronic_energy_of_the_potentials_saddle_over_the_free_reactants_kJ_mol": {"ωB97M-V": -122.0, "PW6B95-D3(BJ)": -129.1, "PBE0-D3(BJ)": -115.6, "r²SCAN-D4": -128.4, "range": "13.5 kJ/mol, 11% of their mean size", "signs": "agree"}}], "lowest_complexes_found": [{"what": "the products' complex", "enthalpy_over_the_free_reactants_at_298_K_kJ_mol": {"ωB97M-V": -279.8, "PW6B95-D3(BJ)": -277.2, "PBE0-D3(BJ)": -258.2, "r²SCAN-D4": -239.1, "range": "40.7 kJ/mol, 15% of their mean size", "signs": "agree"}, "entropy_at_298_K_J_mol_K": -154.2, "parting": ["Ru–F 2.50 Å, order 0.11", "Al–C 4.71 Å, order 0.00"], "forming": ["Ru–C 2.01 Å, order 1.10", "Al–F 1.68 Å, order 0.93"], "other_bonds_between_the_two": ["F–Al 1.68 Å, order 0.93"], "charge_on_the_first_reactants_atoms_e": -0.57, "spin_on_them": 2.03}, {"what": "the reactants' complex", "enthalpy_over_the_free_reactants_at_298_K_kJ_mol": {"ωB97M-V": -119.9, "PW6B95-D3(BJ)": -116.5, "PBE0-D3(BJ)": -99.0, "r²SCAN-D4": -79.5, "range": "40.4 kJ/mol, 39% of their mean size", "signs": "agree"}, "entropy_at_298_K_J_mol_K": -152.3, "parting": ["Ru–F 2.15 Å, order 0.25", "Al–C 1.95 Å, order 1.10"], "forming": ["Ru–C 3.06 Å, order 0.05", "Al–F 1.74 Å, order 0.73"], "charge_on_the_first_reactants_atoms_e": -0.41, "spin_on_them": 2.01}]}], "notes_on_the_results": {"doubts": ["At 100 °C and 1 bar a complex's free energy in ωB97M-V is 77 kJ/mol under both the free reactants' and the products'. So once collisions have cooled it the pair can be held there."]}, "run_times": ["search over shapes, conformers and spins, with the learned potential OrbMol-v2, 4 runs (9 to 13 atoms): 19 to 35 s each on 4 vCPUs (AMD EPYC).", "ωB97X-D3(BJ) relaxations and vibrations, and single points in four functionals, in PySCF, 2 runs (9 to 12 atoms): 1,331 to 1,423 s each on 8 vCPUs (AMD EPYC).", "ωB97X-D3(BJ) relaxations and vibrations, and single points in four functionals, in PySCF, 2 runs (10 to 13 atoms): 127 to 320 s each on 4 vCPUs (AMD EPYC).", "search for a reaction's path, with the learned potential OrbMol-v2, 2 runs (22 atoms): 610 to 704 s each on 16 vCPUs (Intel Xeon).", "ωB97X-D3(BJ) saddle search and vibrations, and single points in four functionals, in PySCF (22 atoms): 13,966 s on 16 vCPUs (AMD EPYC).", "ωB97X-D3(BJ) relaxation of a complex, its vibrations, and single points in four functionals, in PySCF, 2 runs (22 atoms): 2,558 to 4,081 s each on 16 vCPUs (AMD EPYC, Intel Xeon).", "CCSD(T) in a triple-zeta basis, and MP2 in that and a quadruple-zeta one, in PySCF (9 atoms): 4,043 s on 16 vCPUs (AMD EPYC).", "CCSD(T) in a triple-zeta basis, and MP2 in that and a quadruple-zeta one, in PySCF, 2 runs (10 to 13 atoms): 176 to 398 s each on 8 vCPUs (AMD EPYC).", "CCSD(T) in a triple-zeta basis, and MP2 in that and a quadruple-zeta one, in PySCF (12 atoms): 4,672 s on 32 vCPUs (AMD EPYC)."]}